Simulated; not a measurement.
{"formula": "Zr5In3Se", "space_group": "P6_3/mcm", "property": "orbital make-up of the electronic states", "method": {"name": "r²SCAN, with Löwdin's projections of the states", "program": "our DFT code", "known_error": "In our tests on 61 crystals, our DFT code and VASP agreed within 0.05 eV on a centre and 1 point on a share nine times in ten, but another choice of orbitals often changes a share by 10 to 60% of itself, and typically moves a centre by 0.1 eV, or by 0.3 for an early metal's d and 0.7 for a metal's p."}, "notes": ["Our DFT code projects the states on free atoms' orbitals, made orthogonal by Löwdin's method, and our own script averages over energy, so counts and shares are approximate.", "A shell's centre is the mean energy of the middle 80% of its filled states, over all its element's atoms, and its marks are the means around their 10% and 90% points. Its count includes its share of the bonds, so a formally empty shell has one too.", "Energies are from the Fermi level, and states are counted down to −17 eV. A shell may have gaps between its marks, so its centre is a mean and needn't be a level. Weight in a distant band can pull a mark far out, and the centre too.", "Densities of states are of both spins, and are converged to about 5%, except beside narrow peaks and in dips. Those at the Fermi level are averaged over about 0.1 eV, so beside a steep edge they take in its tail.", "The rest of the states lies in shells that aren't named, such as most elements' outer s, or in no orbital, as between the atoms. Most metals' empty p shells aren't projected on, so their neighbours' counts and shares take in part of that weight.", "These states are calculated without spin–orbit coupling, which would split In 5p and Se 4p."], "structure": {"cell": {"a": 8.625, "c": 6.146}, "sites": [["Zr", "4d", "1/3", "2/3", 0], ["Zr", "6g", 0.2565, 0, 0.25], ["In", "6g", 0.6041, 0, 0.25], ["Se", "2b", 0, 0, 0]], "relaxed_in": "r²SCAN", "starting_structure": "a guess, made by putting other elements into another crystal's structure, and relaxing or resizing it with learned potentials"}, "values": {"filled_shells": {"Zr 4d": {"electrons_per_atom": 3.0, "centre_eV": -1.73, "lower_mark_eV": -5.6, "upper_mark_eV": -0.3}, "In 5s": {"electrons_per_atom": 1.2, "centre_eV": -5.8, "lower_mark_eV": -7.2, "upper_mark_eV": -3.5}, "In 5p": {"electrons_per_atom": 2.5, "centre_eV": -1.9, "lower_mark_eV": -4.7, "upper_mark_eV": -0.6}, "Se 4p": {"electrons_per_atom": 4.3, "centre_eV": -5.33, "lower_mark_eV": -7.1, "upper_mark_eV": -2.7}}, "states_at_the_fermi_level_per_eV_per_atom": 0.61, "mean_states_per_eV_per_atom_in_ranges_from_the_fermi_level": {"−1.5 to 0 eV": 0.9, "−0.3 to 0 eV": 0.58, "0 to 0.3 eV": 0.74, "0 to 1.5 eV": 0.57}, "shares_at_the_fermi_level_percent": {"Zr 4d": 85, "In 5p": 9, "Se 4p": 2, "the rest": 4}, "states_at_the_fermi_level_per_eV_per_atom_of_its_element": {"Zr 4d": 0.93, "In 5s": 0.004, "In 5p": 0.17, "Se 4p": 0.089}}, "ground_state": {"method": "r²SCAN", "program": "our DFT code", "energy_above_hull_meV_per_atom": 0, "magnetic_order": "none"}, "notes_on_the_results": {"notes": ["Within 1.5 eV of the Fermi level the density of states, per eV and atom and averaged over about 0.1 eV, is highest (1.22) at −0.80 eV. It stays above half of that from −1.83 to −0.18 eV, which reaches beyond those 1.5 eV. Within 1.5 eV of the Fermi level it is lowest (0.40) at +0.70 eV."]}, "run_times": {"this_property": ["Our DFT code, r²SCAN single point with density of states (18 atoms, 150 k-points, 891-point k-mesh for the density of states): 33 s on 16 vCPUs (AMD EPYC)."]}}